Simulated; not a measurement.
{"formula": "Hf2NiCu3", "space_group": "P4mm", "property": "magnetic ground state among collinear orders", "method": {"name": "r²SCAN", "program": "dft", "known_error": "On metals with no moment on V to Ni or in an f shell in our tests, it told rightly whether a magnet has a net moment or is an antiferromagnet in 4 of 7, gave moments to 7 of 18 that have no magnetic order, and made weak magnets' moments several times too large. Its competing phases and elements may have used any of our builds. Put on one zero, their energies agreed within 0.13 meV per atom in nine of ten, but about one magnetic run in fifty ended in another state."}, "notes": ["The moments are spins alone, and a site's is that within a sphere whose radius is about 0.4 of its atom's shortest bond.", "A label such as Hf1 counts that element's sites, in the structure's order.", "The values with spin–orbit coupling rest on a further run, with no atom moved and the spins started along c. All the others leave it out.", "The polarisation is averaged over about 0.1 eV."], "caution": "Some of these results are doubtful; see the notes after them.", "structure": {"cell": {"a": 3.269, "c": 8.199}, "sites": [["Hf", "1a", 0, 0, 0], ["Hf", "1b", 0.5, 0.5, 0.4884], ["Ni", "1a", 0, 0, 0.3285], ["Cu", "1a", 0, 0, 0.6702], ["Cu", "1b", 0.5, 0.5, 0.17], ["Cu", "1b", 0.5, 0.5, 0.82]], "relaxed_in": "r²SCAN", "starting_structure": "a guess, made by putting other elements into a known structure and scaling its cell"}, "values": {"magnetic_order": "ferromagnetic", "kind_of_order_is_decided_in_this_method": false, "net_moment_μB_per_formula_unit": 0.25, "magnetisation_T": 0.034, "site_moments_μB": {"Hf1": 0.11}, "spin_polarisation_at_fermi_level_percent": 9, "with_spin_orbit": {"net_spin_moment_μB_per_formula_unit": 0.31}, "without_it_on_the_same_k_points": {"net_spin_moment_μB_per_formula_unit": 0.31}, "list_of_orders": [{"order": "parallel spins", "energy_meV_per_magnetic_atom": 0}, {"order": "no moments", "energy_meV_per_magnetic_atom": 7.7}]}, "ground_state": {"method": "r²SCAN", "program": "dft", "energy_above_hull_meV_per_atom": 44}, "notes_on_the_results": {"notes": ["By their coarse meshes of k-points, the list's energies can be several meV off.", "The magnetic order is undecided, since a rougher run with opposed spins, which are slight within the atomic spheres, ended near or below parallel spins and wasn't followed up. The values are for the lowest of the other states. DFT often gives a metal weak moments that the real one lacks, so this one's may not be real.", "No state is clearly lower than this one, of those found from six collinear starts. The list's distances and energies, per magnetic atom, are from rougher runs with fewer k-points, on the structure relaxed from parallel spins. With the full k-points, and relaxed only where that promised a gain, the best other state lies 9.6 meV per magnetic atom higher. One rougher run, whose opposed spins are slight within the atomic spheres, ended 0.6 meV per magnetic atom below parallel spins, and isn't counted among the other states. So parallel spins may lead by less or not at all. The atoms that count as magnetic here are half of the Hf."]}}